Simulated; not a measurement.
{"formula": "Ra2YRuO6", "space_group": "Fm-3m", "property": "orbital make-up of the electronic states", "method": {"name": "r²SCAN, with Löwdin's projections of the states", "program": "our DFT code", "known_error": "In our tests on 61 crystals, our DFT code and VASP agreed within 0.05 eV on a centre and 1 point on a share nine times in ten, but another choice of orbitals often changes a share by 10 to 60% of itself, and typically moves a centre by 0.1 eV, or by 0.3 for an early metal's d and 0.7 for a metal's p."}, "notes": ["Our DFT code projects the states on free atoms' orbitals, made orthogonal by Löwdin's method, and our own script averages over energy, so counts and shares are approximate.", "A shell's centre is the mean energy of the middle 80% of its filled states, over all its element's atoms, and its marks are the means around their 10% and 90% points. Its count includes its share of the bonds, so a formally empty shell has one too.", "What a shell has below the lowest energy that is counted, as in the 2s bands of N, O and F, is left out, so its count can be short.", "Energies are from the valence-band top, and states are counted down to −12 eV. A shell may have gaps between its marks, so its centre is a mean and needn't be a level. Weight in a distant band can pull a mark far out, and the centre too.", "The shares of the highest filled and the lowest empty state are means over any states that are degenerate with them. Those within 0.3 eV can differ, since a flatter band nearby can outweigh that state.", "The rest of the states lies in shells that aren't named, such as most elements' outer s, or in no orbital, as between the atoms. Most metals' empty p shells aren't projected on, so their neighbours' counts and shares take in part of that weight.", "The empty d shell of Ra is projected on for the shares, and not for the counts.", "The d shells of Ra and Y are wide enough to take in part of the neighbours' states, so their weight in the filled states can be too high.", "The values leave out spin–orbit coupling.", "The remaining notes are on the crystal's structure and ground state.", "Nearly all the compounds of Ra from which the hull is built are copies of like elements' compounds, so a missing competing phase is likelier than usual.", "The magnetic orders were compared without spin–orbit coupling, which is strong on Ru, and can change which is lowest.", "r²SCAN can choose the wrong magnetic order, or give one to a crystal that really has none."], "caution": "The crystal's structure or ground state is in some doubt; see the notes after the results.", "values": {"filled_shells": {"Y 4d": {"electrons_per_atom": 1.4, "centre_eV": -3.16, "lower_mark_eV": -7.6, "upper_mark_eV": -1.3}, "Ru 4d": {"electrons_per_atom": 5.6, "centre_eV": -4.07, "lower_mark_eV": -5.5, "upper_mark_eV": -0.3}, "O 2p": {"electrons_per_atom": 5.1, "centre_eV": -2.44, "lower_mark_eV": -4.9, "upper_mark_eV": -0.9}}, "shares_within_0.3_eV_of_the_valence_band_top_percent": {"O 2p": 55, "Ru 4d": 36, "Ra 6d": 3, "Y 4d": 2, "the rest": 4}, "shares_within_0.3_eV_of_the_conduction_band_bottom_percent": {"Ru 4d": 62, "O 2p": 21, "Y 4d": 10, "Ra 6d": 4, "the rest": 3}, "shares_of_the_highest_filled_state_percent": {"O 2p": 58, "Ru 4d": 38, "Ra 6d": 3, "the rest": 2}, "shares_of_the_lowest_empty_state_percent": {"Ru 4d": 64, "O 2p": 15, "Y 4d": 14, "Ra 6d": 4, "the rest": 3}}, "structure": {"cell": {"a": 8.439}, "sites": [["Ra", "8c", 0.25, 0.25, 0.25], ["Y", "4a", 0, 0, 0], ["Ru", "4b", 0.5, 0.5, 0.5], ["O", "24e", 0.2664, 0, 0]], "relaxed_in": "r²SCAN", "starting_structure": "a guess, made by putting other elements into another crystal's structure, with its cell estimated from like compounds, by learned potentials and a fit to DFT's volumes"}, "ground_state": {"method": "r²SCAN", "program": "our DFT code", "energy_above_hull_meV_per_atom": 0, "magnetic_order": "antiferromagnetic"}, "notes_on_the_results": {"notes": ["The remaining notes are on the crystal's structure and ground state.", "Without a U, the gap in r²SCAN of a compound with moments on an open d shell can be several times too narrow."]}, "run_times": {"this_property": ["Our DFT code, r²SCAN single point with density of states, 2 runs (20 atoms, 75 k-points, 700-point k-mesh for the density of states, spin-polarised): 76 to 88 s each on 16 vCPUs (Intel Xeon).", "Of these, the runs added for the analysis of the shells (methods run: r²SCAN) used 20 vCPU-minutes.", "Of these, the runs added for the analysis of the band edges (methods run: r²SCAN) used 23 vCPU-minutes.", "A calculation may also rest on runs that weren't added for it."]}}